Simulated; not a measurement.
{"material": "C2/m AlNbO₄(20-1) on P31c Si₃N₄(10-10)", "family": "junctions of semiconductors and insulators", "design": {"substrate": "Si3N4 P31c", "film": "AlNbO4", "fit": 1}, "method": "One abrupt interface between two stoichiometric slabs in vacuum, at 0 K, with the film strained to the substrate. Indices are on the axes of each space group's standard setting. Each crystal was relaxed beforehand in r²SCAN+rVV10 in VASP. The learned potential PET-MAD ranked its faces and endings, and with D3 chose the arrangement, and but for magnetic metals and some other magnets set the film's thinning and inner displacements and each slab's far face, which DFT holds as they are. r²SCAN+rVV10 in our DFT code (PAW, 480 eV, dipole correction) relaxed up to 6 Å on each side of the interface, and the same atoms of each slab alone, for up to three pairs of endings. The values are those of the pair with the highest work of separation less the cost of its two cuts, which is the potential's less what the bare slabs gain in DFT. Band edges are those of the unstrained bulk crystals in HSE06, plus any spin–orbit shift from r²SCAN in VASP, lined up by the atoms' potentials in each slab's middle, and followed to the interface along any field there.", "check_against_measurements": {"summary": "The valence offsets were compared with published measurements on 103 pairs, whatever face was measured, and the conduction offsets on 40, many of them derived from measured gaps. They were 0.91 and 0.93 eV off (root mean square). Half of the valence offsets were within 0.38 eV, but 19 missed by over 1 eV, and the worst by 3.9 eV. Sorted afterwards, those with a face that is said to be made neutral by a partly filled plane, or with a warning of a field, did no better than predicting no change, and those with a gap of over 6 eV were about 1.2 eV off. The work and the dipole are unchecked. About a fifth of the library was added after this comparison: most of its magnets, ordered alloys and semimetals, every crystal of over 24 atoms, and those with Pr, Nd or a noble gas.", "properties": {"valence offset": {"bar": "missed, with a mean error in a change of 0.92 eV, against a bar of 0.35 and 1.76 for predicting no change", "least_change_taken_as_resolved": "0.95 eV"}, "conduction offset": {"bar": "missed, with a mean error in a change of 0.70 eV, against a bar of 0.35 and 1.42 for predicting no change", "least_change_taken_as_resolved": "0.95 eV"}}}, "known_limit": "Our DFT code often warns that a k-mesh, which is shifted off Γ, lacks the crystal's symmetry. For 107 bulk crystals with that warning, the HSE06 gaps were within 0.1 eV of VASP's. Its effect on the slabs is untested.", "warnings": ["Only those faces of Si₃N₄ that have small cells were tried, so it may have one of lower energy.", "Nothing tests how far the two crystals would react in time, or whether this interface could be grown. Other faces, endings or oxygen contents can give very different values."], "caution": "Some of these results are doubtful; see the notes after them.", "substrate": {"formula": "Si3N4", "space_group": "P31c", "lattice_lengths_A": [7.744, 7.744, 5.614], "face": "(10-10)", "cells_in_the_ending": 1, "outer_planes_before_relaxing": "Si, SiN at 0.7 Å, N₄ at 1.2 Å, Si at 1.7 Å (the cut goes through a plane of Si₂, and leaves it partly filled, with Si)", "on_the_relaxed_bare_face": "each element's outermost atom lies at a depth of 0.0 Å for Si and 0.1 Å for N", "hse06_gap_eV": 6.14, "r2scan_rvv10_gap_without_spin_orbit_coupling_eV": 5.31, "spin_orbit_coupling_included": false, "bare_ionisation_energy_eV": 6.66, "bare_electron_affinity_eV": 0.52}, "film": {"formula": "AlNbO4", "space_group": "C2/m", "lattice_lengths_A": [12.107, 3.755, 6.469], "face": "(20-1)", "cells_in_the_ending": 1, "outer_planes_before_relaxing": "O, Nb at 0.6 Å, O₂ at 1.7 Å, AlO at 2.4 Å (the cut goes through a plane of Nb₂O, and leaves it partly filled, with Nb)", "on_the_relaxed_bare_face": "each element's outermost atom lies at a depth of 0.0 Å for O, 0.7 Å for Nb and 2.7 Å for Al", "note": "The lattice lengths are the unstrained crystal's, and the bare levels the strained film's.", "hse06_gap_eV": 5.12, "r2scan_rvv10_gap_without_spin_orbit_coupling_eV": 4.04, "spin_orbit_coupling_included": true, "bare_ionisation_energy_eV": 7.18, "bare_electron_affinity_eV": 2.06}, "fit": "3 cells of AlNbO₄(20-1) on 2 of Si₃N₄(10-10), with [1-32] along [1-213], in 86.9 Å² and 312 atoms; the film is strained by +4.9% and −0.3% in the plane and −2.1% along its normal", "values": {"valence_offset_eV": -1.31, "conduction_offset_eV": -2.34, "work_of_separation_J_per_m2": 2.3, "shortest_distance_across_A": 1.59, "interface_dipole_eV": -0.79, "alignment": "staggered (type II), with the lower conduction edge in AlNbO₄ and the higher valence edge in Si₃N₄"}, "standard_errors": {}, "definitions": {"valence_offset_eV": "The film's valence edge less the substrate's.", "conduction_offset_eV": "The film's conduction edge less the substrate's.", "work_of_separation_J_per_m2": "The energy to part the interface into two relaxed slabs, with the film still strained.", "shortest_distance_across_A": "The shortest distance between an atom of the substrate and one of the film.", "interface_dipole_eV": "How far joining raises the film's levels against the substrate's, from where a common vacuum level puts them."}, "search": ["the learned potential PET-MAD, with D3's dispersion, relaxed 32 placings of 2 pairs of endings, and has a work of separation of 2.36 J/m² for this one", "Si₃N₄ ends, before relaxing and in one cell of its face, in Si, SiN at 0.7 Å, N₄ at 1.2 Å, Si at 1.7 Å (the cut goes through a plane of Si₂, and leaves it partly filled, with Si)", "AlNbO₄ ends, before relaxing and in one cell of its face, in O, Nb at 0.6 Å, O₂ at 1.7 Å, AlO at 2.4 Å (the cut goes through a plane of Nb₂O, and leaves it partly filled, with Nb)"], "other_endings": ["in the same DFT with Si₃N₄ ending in N₂, Si₂N at 0.5 Å, Si at 1.1 Å, Si at 1.7 Å (the cut goes through a plane of N₄, and leaves it partly filled, with N₂), which ranks 1.34 J/m² behind: valence offset −0.08 eV, conduction offset −1.11 eV, dipole −1.34 eV and work of separation 1.18 J/m², with a bare ionisation energy of 8.44 eV for Si₃N₄ and O–Si nearest across (its joined cell's furthest atom, of O, moved 2.30 Å; less sure, for a rearranged joined cell, a rearranged bare slab and the start of a reaction or of mixing)"], "bonding": "shortest distance across 1.59 Å (O–Si, the film's atom first); contacts within 1.17 times their covalent radii and 0.7 Å of both atoms' shortest: O–Si 3.5 per nm² at 1.59–1.68 Å, Nb–N 4.6 per nm² at 2.09–2.64 Å", "structure": {"cell_A": [[5.614, 7.744, 0.0], [-5.614, 7.744, 0.0], [0.0, 0.0, 53.76]], "symbols": "Si Si N N N N N Si Si Si Si N N N N N N Si Si Si Si N N N N N Si Si Si Si N N N N N Si Si Si Si N N N N N N Si Si Si Si N N N N N Si Si Si Si N N N N N Si Si Si Si N N N N N N Si Si Si Si N N N N N Si Si Si Si N N N N N Si Si Si Si N N N N N N Si Si Si Si N N N N N Si Si Si Si N N N N N Si Si Si Si N N N N N N Si Si Si Si N N N N N Si Si Si Si N N N N N Si Si Si Si N N N N N N Si Si Si Si N N N N N Si Si O Nb O O O Al Al O O O O Nb Nb O O O O Al Al O O O O Nb Nb O O O O Al Al O O O O Nb Nb O O O O Al Al O O O Nb O O Nb O O O Al Al O O O O Nb Nb O O O O Al Al O O O O Nb Nb O O O O Al Al O O O O Nb Nb O O O O Al Al O O O Nb O O Nb O O O Al Al O O O O Nb Nb O O O O Al Al O O O O Nb Nb O O O O Al Al O O O O Nb Nb O O O O Al Al O O O Nb O", "substrate_atoms": 168, "positions_from_the_learned_potential_A": [[-0.04, 8.5, 6.83], [-2.97, 10.08, 7.45], [-4.02, 8.8, 6.97], [-1.34, 9.38, 7.3], [2.19, 3.83, 7.11], [0.08, 6.88, 7.32], [2.95, 6.31, 7.68], [1.68, 7.31, 7.93], [4.45, 6.42, 8.44], [-1.21, 9.33, 9.12], [2.66, 4.72, 8.42], [-1.27, 12.6, 9.12], [-2.72, 10.05, 9.27], [1.59, 7.73, 9.6], [4.46, 7.7, 9.61], [0.17, 2.43, 9.61], [1.47, 4.97, 9.73], [-0.03, 11.85, 10.05], [-4.01, 9.36, 10.13], [1.62, 6.41, 10.68], [4.44, 7.4, 11.29], [0.22, 6.51, 11.71], [3.02, 6.5, 11.68], [-0.32, 11.62, 11.78], [-4.08, 9.43, 11.85], [-1.28, 8.9, 12.16], [-0.0, 10.05, 12.43], [-0.0, 12.97, 12.81], [-2.81, 9.09, 12.98], [2.81, 6.17, 13.36], [1.53, 5.03, 13.63], [-1.28, 13.3, 13.94], [2.49, 7.74, 14.01], [0.22, 2.66, 14.12], [-2.59, 10.37, 14.14], [1.64, 3.56, 14.55], [-1.17, 10.3, 15.13], [-1.17, 13.24, 15.67], [-2.81, 7.97, 15.7], [-1.28, 8.77, 15.94], [3.02, 6.32, 16.23], [1.64, 3.87, 16.25], [-1.16, 11.62, 16.25], [0.22, 6.32, 16.27], [-4.08, 8.77, 16.55], [-0.0, 7.97, 16.8], [1.64, 5.5, 16.83], [1.64, 2.56, 17.37], [-1.17, 11.3, 17.95], [0.22, 2.63, 18.36], [-2.59, 10.41, 18.38], [-0.32, 7.74, 18.48], [1.53, 5.56, 18.56], [-1.28, 12.77, 18.87], [-0.0, 13.92, 19.14], [-0.0, 9.09, 19.52], [2.81, 5.22, 19.69], [-2.81, 10.05, 20.07], [-4.08, 8.9, 20.34], [-1.25, 9.46, 20.67], [2.51, 3.88, 20.74], [0.23, 6.5, 20.81], [3.03, 6.51, 20.81], [1.64, 7.41, 21.24], [4.43, 6.47, 21.83], [-1.18, 9.35, 22.42], [2.83, 4.09, 22.43], [-1.31, 12.73, 22.74], [-2.6, 10.19, 22.95], [-3.98, 7.79, 22.89], [-1.17, 7.69, 22.9], [0.21, 2.51, 22.92], [1.58, 4.87, 23.33], [-0.1, 12.42, 23.95], [-4.03, 9.4, 23.5], [1.66, 6.41, 24.13], [4.5, 7.44, 24.63], [0.19, 6.33, 24.99], [2.95, 6.86, 25.21], [-0.51, 11.56, 25.4], [-4.14, 9.33, 25.25], [-1.32, 8.73, 25.5], [-0.14, 9.91, 25.13], [-2.95, 8.27, 25.9], [-0.04, 0.75, 6.83], [2.64, 10.08, 7.45], [1.6, 8.8, 6.97], [4.28, 9.38, 7.3], [2.19, 11.58, 7.11], [0.08, 14.63, 7.32], [-2.66, 6.31, 7.68], [-3.93, 7.31, 7.93], [-1.16, 6.42, 8.44], [4.41, 9.33, 9.12], [-2.96, 4.72, 8.42], [-1.27, 4.86, 9.12], [2.89, 10.05, 9.27], [-4.03, 7.73, 9.6], [-1.15, 7.7, 9.61], [0.17, 10.17, 9.61], [1.47, 12.72, 9.73], [-0.03, 4.11, 10.05], [1.6, 9.36, 10.13], [-4.0, 6.41, 10.68], [-1.17, 7.4, 11.29], [0.22, 14.25, 11.71], [-2.6, 6.5, 11.68], [-0.32, 3.87, 11.78], [1.53, 9.43, 11.85], [4.34, 8.9, 12.16], [-0.0, 2.3, 12.43], [-0.0, 5.22, 12.81], [2.81, 9.09, 12.98], [-2.81, 6.17, 13.36], [1.53, 12.77, 13.63], [-1.28, 5.56, 13.94], [-3.12, 7.74, 14.01], [0.22, 10.41, 14.12], [3.02, 10.37, 14.14], [1.64, 11.3, 14.55], [-1.17, 2.56, 15.13], [-1.17, 5.5, 15.67], [2.81, 7.97, 15.7], [4.34, 8.77, 15.94], [-2.59, 6.32, 16.23], [1.64, 11.62, 16.25], [-1.16, 3.87, 16.25], [0.22, 14.07, 16.27], [1.53, 8.77, 16.55], [-0.0, 0.22, 16.8], [-3.97, 5.5, 16.83], [1.64, 10.3, 17.37], [-1.17, 3.56, 17.95], [0.22, 10.37, 18.36], [3.02, 10.41, 18.38], [5.3, 7.74, 18.48], [1.53, 13.3, 18.56], [-1.28, 5.03, 18.87], [-0.0, 6.17, 19.14], [-0.0, 1.35, 19.52], [-2.81, 5.22, 19.69], [2.81, 10.05, 20.07], [1.53, 8.9, 20.34], [4.34, 9.45, 20.63], [2.47, 11.62, 20.72], [0.22, 14.27, 20.82], [-2.59, 6.5, 20.82], [-3.97, 7.43, 21.22], [-1.17, 6.39, 21.8], [-1.16, 1.66, 22.36], [-2.84, 4.07, 22.42], [-1.3, 4.89, 22.66], [2.99, 10.17, 22.91], [1.65, 7.68, 22.93], [4.45, 7.8, 22.92], [0.12, 10.06, 23.32], [1.54, 12.61, 23.32], [-0.01, 4.13, 23.58], [1.67, 9.29, 23.53], [-3.97, 6.46, 23.97], [-1.13, 7.25, 24.56], [0.13, 14.03, 24.79], [-2.7, 6.67, 25.05], [-0.37, 3.81, 25.21], [1.49, 9.28, 25.28], [4.4, 8.84, 25.64], [-0.03, 2.31, 25.97], [2.75, 8.44, 26.13], [-3.51, 10.37, 46.93], [-1.63, 10.3, 46.21], [-1.64, 8.73, 45.34], [-1.64, 11.69, 45.09], [-3.5, 6.75, 44.5], [-1.63, 7.21, 44.26], [-3.5, 5.11, 43.57], [-1.63, 5.49, 43.37], [-1.63, 8.15, 42.71], [-1.63, 11.19, 42.61], [-3.5, 6.09, 41.8], [-1.63, 9.69, 41.62], [-1.63, 6.21, 41.24], [-3.5, 9.8, 41.05], [2.11, 4.72, 40.23], [-1.63, 7.76, 40.17], [-1.63, 10.35, 39.55], [2.11, 3.04, 39.38], [-1.63, 8.59, 38.53], [-3.5, 9.02, 38.36], [2.11, 3.87, 37.75], [-1.63, 6.92, 37.68], [-1.63, 9.57, 36.86], [-1.63, 5.42, 36.67], [-3.51, 9.71, 36.3], [-3.5, 5.56, 36.11], [-3.51, 8.22, 35.29], [2.11, 3.52, 35.22], [-1.63, 6.11, 34.6], [-3.5, 6.54, 34.44], [2.11, 4.35, 33.59], [-1.63, 12.52, 33.42], [-3.5, 7.37, 32.8], [-3.5, 10.42, 32.73], [-1.64, 5.29, 31.89], [-3.51, 8.93, 31.75], [-3.51, 5.43, 31.3], [-1.6, 9.16, 31.13], [-1.6, 11.74, 30.37], [-3.44, 7.03, 30.29], [-3.58, 9.77, 29.64], [-1.75, 10.12, 29.48], [-3.58, 8.07, 28.84], [-1.72, 8.49, 28.65], [-1.55, 11.06, 27.94], [-3.47, 7.52, 27.19], [-1.77, 12.45, 26.84], [1.99, 4.62, 26.67], [0.24, 10.37, 46.93], [2.11, 10.3, 46.21], [2.11, 8.73, 45.34], [2.11, 11.69, 45.09], [0.24, 6.75, 44.5], [2.11, 7.21, 44.26], [0.24, 5.11, 43.57], [2.11, 5.49, 43.37], [2.11, 8.15, 42.71], [2.11, 11.19, 42.61], [0.24, 6.09, 41.8], [2.11, 9.69, 41.62], [2.11, 6.21, 41.24], [0.24, 9.8, 41.05], [0.24, 12.46, 40.23], [2.11, 7.76, 40.17], [2.11, 10.35, 39.55], [0.24, 10.78, 39.38], [2.11, 8.59, 38.53], [0.24, 9.02, 38.36], [0.24, 11.62, 37.75], [2.11, 6.92, 37.68], [2.11, 9.57, 36.86], [2.11, 5.42, 36.67], [0.24, 9.71, 36.3], [0.24, 5.56, 36.11], [0.24, 8.22, 35.29], [0.24, 11.26, 35.22], [2.11, 6.11, 34.6], [0.24, 6.54, 34.44], [0.24, 12.1, 33.59], [2.11, 12.52, 33.42], [0.24, 7.37, 32.8], [0.24, 10.42, 32.73], [2.09, 5.3, 31.88], [0.27, 8.91, 31.74], [0.22, 5.4, 31.32], [2.11, 8.86, 31.36], [2.14, 11.69, 30.25], [0.13, 6.95, 30.29], [0.57, 9.46, 29.41], [2.22, 10.22, 29.08], [-0.1, 7.88, 28.78], [2.74, 8.46, 27.75], [2.22, 11.08, 27.47], [0.54, 6.79, 27.58], [-3.43, 5.15, 27.06], [1.09, 13.29, 28.31], [-1.64, 2.63, 46.93], [0.24, 2.56, 46.21], [0.24, 0.99, 45.34], [0.23, 3.94, 45.09], [3.98, 6.75, 44.5], [0.24, 14.96, 44.26], [-1.63, 12.85, 43.57], [0.24, 13.23, 43.37], [0.24, 0.4, 42.71], [0.24, 3.44, 42.61], [3.98, 6.09, 41.8], [0.24, 1.94, 41.62], [0.24, 13.95, 41.24], [3.98, 9.8, 41.05], [-1.63, 4.72, 40.23], [-5.38, 7.76, 40.17], [0.24, 2.61, 39.55], [-1.63, 3.04, 39.38], [0.24, 0.85, 38.53], [3.98, 9.02, 38.36], [-1.63, 3.87, 37.75], [0.24, 14.66, 37.68], [0.24, 1.83, 36.86], [0.24, 13.16, 36.67], [3.98, 9.71, 36.3], [3.98, 5.56, 36.11], [3.98, 8.22, 35.29], [-1.63, 3.52, 35.22], [0.24, 13.86, 34.6], [3.98, 6.54, 34.44], [-1.63, 4.35, 33.59], [0.24, 4.78, 33.42], [3.98, 7.37, 32.8], [-1.63, 2.67, 32.73], [0.25, 13.08, 31.89], [3.97, 8.93, 31.73], [3.98, 5.49, 31.37], [0.24, 1.31, 31.21], [0.18, 4.04, 30.11], [3.92, 7.0, 30.26], [3.89, 9.65, 29.65], [0.14, 2.35, 29.31], [4.2, 7.78, 28.67], [0.23, 0.64, 28.63], [0.06, 2.97, 27.5], [4.23, 6.24, 27.7], [0.12, 5.14, 26.76], [-1.62, 5.35, 27.59]], "relaxed_positions_A": [[-0.04, 8.5, 6.83], [-2.97, 10.08, 7.45], [-4.02, 8.8, 6.97], [-1.34, 9.38, 7.3], [2.19, 3.83, 7.11], [0.08, 6.88, 7.32], [2.95, 6.31, 7.68], [1.68, 7.31, 7.93], [4.45, 6.42, 8.44], [-1.21, 9.33, 9.12], [2.66, 4.72, 8.42], [-1.27, 12.6, 9.12], [-2.72, 10.05, 9.27], [1.59, 7.73, 9.6], [4.46, 7.7, 9.61], [0.17, 2.43, 9.61], [1.47, 4.97, 9.73], [-0.03, 11.85, 10.05], [-4.01, 9.36, 10.13], [1.62, 6.41, 10.68], [4.44, 7.4, 11.29], [0.22, 6.51, 11.71], [3.02, 6.5, 11.68], [-0.32, 11.62, 11.78], [-4.08, 9.43, 11.85], [-1.28, 8.9, 12.16], [-0.0, 10.05, 12.43], [-0.0, 12.97, 12.81], [-2.81, 9.09, 12.98], [2.81, 6.17, 13.36], [1.53, 5.03, 13.63], [-1.28, 13.3, 13.94], [2.49, 7.74, 14.01], [0.22, 2.66, 14.12], [-2.59, 10.37, 14.14], [1.64, 3.56, 14.55], [-1.17, 10.3, 15.13], [-1.17, 13.24, 15.67], [-2.81, 7.97, 15.7], [-1.28, 8.77, 15.94], [3.02, 6.32, 16.23], [1.64, 3.87, 16.25], [-1.16, 11.62, 16.25], [0.22, 6.32, 16.27], [-4.08, 8.77, 16.55], [-0.0, 7.97, 16.8], [1.64, 5.5, 16.83], [1.64, 2.56, 17.37], [-1.17, 11.3, 17.95], [0.22, 2.63, 18.36], [-2.59, 10.41, 18.38], [-0.32, 7.74, 18.48], [1.53, 5.56, 18.56], [-1.28, 12.77, 18.87], [-0.0, 13.92, 19.14], [-0.0, 9.09, 19.52], [2.81, 5.22, 19.69], [-2.81, 10.05, 20.07], [-4.08, 8.9, 20.34], [-1.25, 9.46, 20.68], [2.52, 3.88, 20.74], [0.22, 6.51, 20.81], [3.03, 6.51, 20.82], [1.64, 7.41, 21.25], [4.43, 6.47, 21.84], [-1.18, 9.36, 22.43], [2.83, 4.09, 22.44], [-1.32, 12.73, 22.75], [-2.6, 10.19, 22.96], [-3.98, 7.79, 22.89], [-1.16, 7.7, 22.91], [0.21, 2.51, 22.94], [1.57, 4.87, 23.34], [-0.09, 12.4, 23.95], [-4.03, 9.41, 23.51], [1.65, 6.41, 24.14], [4.5, 7.42, 24.64], [0.18, 6.32, 25.01], [2.95, 6.86, 25.23], [-0.5, 11.56, 25.42], [-4.15, 9.33, 25.26], [-1.32, 8.73, 25.52], [-0.14, 9.91, 25.15], [-2.95, 8.27, 25.9], [-0.04, 0.75, 6.83], [2.64, 10.08, 7.45], [1.6, 8.8, 6.97], [4.28, 9.38, 7.3], [2.19, 11.58, 7.11], [0.08, 14.63, 7.32], [-2.66, 6.31, 7.68], [-3.93, 7.31, 7.93], [-1.16, 6.42, 8.44], [4.41, 9.33, 9.12], [-2.96, 4.72, 8.42], [-1.27, 4.86, 9.12], [2.89, 10.05, 9.27], [-4.03, 7.73, 9.6], [-1.15, 7.7, 9.61], [0.17, 10.17, 9.61], [1.47, 12.72, 9.73], [-0.03, 4.11, 10.05], [1.6, 9.36, 10.13], [-4.0, 6.41, 10.68], [-1.17, 7.4, 11.29], [0.22, 14.25, 11.71], [-2.6, 6.5, 11.68], [-0.32, 3.87, 11.78], [1.53, 9.43, 11.85], [4.34, 8.9, 12.16], [-0.0, 2.3, 12.43], [-0.0, 5.22, 12.81], [2.81, 9.09, 12.98], [-2.81, 6.17, 13.36], [1.53, 12.77, 13.63], [-1.28, 5.56, 13.94], [-3.12, 7.74, 14.01], [0.22, 10.41, 14.12], [3.02, 10.37, 14.14], [1.64, 11.3, 14.55], [-1.17, 2.56, 15.13], [-1.17, 5.5, 15.67], [2.81, 7.97, 15.7], [4.34, 8.77, 15.94], [-2.59, 6.32, 16.23], [1.64, 11.62, 16.25], [-1.16, 3.87, 16.25], [0.22, 14.07, 16.27], [1.53, 8.77, 16.55], [-0.0, 0.22, 16.8], [-3.97, 5.5, 16.83], [1.64, 10.3, 17.37], [-1.17, 3.56, 17.95], [0.22, 10.37, 18.36], [3.02, 10.41, 18.38], [5.3, 7.74, 18.48], [1.53, 13.3, 18.56], [-1.28, 5.03, 18.87], [-0.0, 6.17, 19.14], [-0.0, 1.35, 19.52], [-2.81, 5.22, 19.69], [2.81, 10.05, 20.07], [1.53, 8.9, 20.34], [4.34, 9.44, 20.64], [2.48, 11.62, 20.73], [0.21, 14.27, 20.82], [-2.59, 6.5, 20.83], [-3.97, 7.43, 21.23], [-1.17, 6.4, 21.81], [-1.16, 1.66, 22.37], [-2.83, 4.07, 22.42], [-1.3, 4.89, 22.67], [2.99, 10.18, 22.93], [1.65, 7.68, 22.94], [4.45, 7.79, 22.94], [0.11, 10.07, 23.34], [1.55, 12.61, 23.33], [-0.01, 4.13, 23.59], [1.67, 9.29, 23.54], [-3.98, 6.46, 23.98], [-1.13, 7.26, 24.58], [0.14, 14.02, 24.8], [-2.7, 6.68, 25.06], [-0.37, 3.81, 25.22], [1.49, 9.27, 25.29], [4.4, 8.82, 25.67], [-0.03, 2.3, 25.98], [2.75, 8.43, 26.15], [-3.51, 10.37, 46.93], [-1.64, 10.3, 46.21], [-1.64, 8.73, 45.34], [-1.64, 11.69, 45.09], [-3.51, 6.75, 44.5], [-1.64, 7.21, 44.26], [-3.51, 5.11, 43.57], [-1.64, 5.49, 43.36], [-1.64, 8.15, 42.71], [-1.64, 11.19, 42.61], [-3.51, 6.09, 41.8], [-1.64, 9.69, 41.62], [-1.64, 6.21, 41.24], [-3.51, 9.8, 41.05], [2.1, 4.72, 40.23], [-1.64, 7.76, 40.17], [-1.64, 10.35, 39.55], [2.11, 3.04, 39.38], [-1.64, 8.59, 38.53], [-3.51, 9.02, 38.36], [2.11, 3.87, 37.74], [-1.64, 6.92, 37.68], [-1.64, 9.57, 36.86], [-1.64, 5.42, 36.67], [-3.51, 9.71, 36.3], [-3.51, 5.56, 36.11], [-3.51, 8.22, 35.29], [2.1, 3.52, 35.22], [-1.64, 6.11, 34.6], [-3.51, 6.54, 34.43], [2.11, 4.35, 33.59], [-1.64, 12.52, 33.42], [-3.51, 7.37, 32.8], [-3.51, 10.42, 32.73], [-1.64, 5.29, 31.9], [-3.51, 8.93, 31.73], [-3.51, 5.45, 31.32], [-1.61, 9.17, 31.14], [-1.61, 11.75, 30.38], [-3.44, 7.04, 30.3], [-3.58, 9.78, 29.66], [-1.74, 10.13, 29.48], [-3.58, 8.07, 28.84], [-1.74, 8.48, 28.66], [-1.55, 11.07, 27.94], [-3.49, 7.52, 27.19], [-1.78, 12.45, 26.83], [1.99, 4.62, 26.67], [0.23, 10.37, 46.93], [2.1, 10.3, 46.21], [2.1, 8.73, 45.34], [2.1, 11.69, 45.09], [0.23, 6.75, 44.5], [2.1, 7.21, 44.26], [0.24, 5.11, 43.57], [2.11, 5.49, 43.36], [2.1, 8.15, 42.71], [2.11, 11.19, 42.61], [0.23, 6.09, 41.8], [2.11, 9.69, 41.62], [2.11, 6.21, 41.24], [0.23, 9.8, 41.05], [0.23, 12.46, 40.23], [2.1, 7.76, 40.17], [2.11, 10.35, 39.55], [0.23, 10.78, 39.38], [2.11, 8.59, 38.53], [0.23, 9.02, 38.36], [0.23, 11.62, 37.74], [2.11, 6.92, 37.68], [2.1, 9.57, 36.86], [2.11, 5.42, 36.67], [0.23, 9.71, 36.3], [0.23, 5.56, 36.11], [0.23, 8.22, 35.29], [0.23, 11.26, 35.22], [2.11, 6.11, 34.6], [0.23, 6.54, 34.43], [0.23, 12.1, 33.59], [2.11, 12.52, 33.42], [0.23, 7.37, 32.8], [0.24, 10.42, 32.73], [2.08, 5.3, 31.88], [0.27, 8.91, 31.73], [0.22, 5.43, 31.32], [2.1, 8.89, 31.32], [2.13, 11.71, 30.29], [0.13, 6.98, 30.29], [0.53, 9.48, 29.44], [2.2, 10.23, 29.12], [-0.11, 7.9, 28.77], [2.73, 8.45, 27.78], [2.19, 11.09, 27.52], [0.54, 6.78, 27.6], [-3.46, 5.16, 27.08], [1.11, 13.31, 28.38], [-1.64, 2.63, 46.93], [0.23, 2.56, 46.21], [0.23, 0.99, 45.34], [0.23, 3.94, 45.09], [3.98, 6.75, 44.5], [0.23, 14.96, 44.26], [-1.63, 12.85, 43.57], [0.24, 13.23, 43.36], [0.23, 0.4, 42.71], [0.23, 3.44, 42.61], [3.98, 6.09, 41.8], [0.23, 1.95, 41.62], [0.23, 13.95, 41.24], [3.98, 9.8, 41.05], [-1.64, 4.72, 40.23], [-5.38, 7.76, 40.17], [0.23, 2.61, 39.55], [-1.64, 3.04, 39.38], [0.23, 0.85, 38.53], [3.98, 9.02, 38.36], [-1.64, 3.87, 37.74], [0.24, 14.66, 37.68], [0.23, 1.83, 36.86], [0.24, 13.16, 36.67], [3.98, 9.71, 36.3], [3.98, 5.56, 36.11], [3.98, 8.22, 35.29], [-1.64, 3.52, 35.22], [0.23, 13.86, 34.6], [3.98, 6.54, 34.43], [-1.64, 4.35, 33.59], [0.23, 4.78, 33.42], [3.98, 7.37, 32.8], [-1.64, 2.67, 32.73], [0.25, 13.09, 31.9], [3.96, 8.94, 31.72], [3.97, 5.5, 31.38], [0.24, 1.32, 31.21], [0.18, 4.05, 30.12], [3.91, 7.02, 30.26], [3.9, 9.69, 29.67], [0.14, 2.35, 29.32], [4.2, 7.76, 28.66], [0.23, 0.64, 28.66], [0.06, 2.97, 27.51], [4.25, 6.23, 27.71], [0.11, 5.12, 26.78], [-1.64, 5.34, 27.58]], "largest_force_eV_per_A": 0.052}, "notes_on_the_results": {"warnings": ["Alone, the slab of Si₃N₄ has states deep in its gap, as a face that isn't fully reconstructed does. Its bare levels, the dipole and the work may therefore be far from a real surface's, and so may the line-up where the crystals hardly bond.", "AlNbO₄'s bare levels, and so the dipole, are those of its partly filled plane, and may be far from a real surface's. So may the line-up, where the crystals hardly bond.", "The joined cell has rearranged, moving an atom of O in AlNbO₄ by 2.4 Å, and another search could end elsewhere.", "The crystals have begun to react or mix, and the values include that. These atoms have lost at least half of their shortest bonds to their own crystal, and are bonded to the other: 1 O of AlNbO₄ (from Nb to Si)."]}, "run_times": ["structure search with the learned potential PET-MAD and D3 (312 atoms): 1,487 s on 16 vCPUs (AMD EPYC).", "r²SCAN+rVV10 potentials and edges of a bulk crystal in our DFT code, 2 runs (12 to 28 atoms): 6 to 8 s each on 16 vCPUs (AMD EPYC).", "HSE06 band edges of a bulk crystal in our DFT code, 2 runs (12 to 28 atoms): 10 to 12 s each on 16 vCPUs (AMD EPYC).", "r²SCAN+rVV10 relaxation of a slab in our DFT code, 5 runs (144 to 312 atoms): 66 to 1,471 s each on 16 vCPUs (AMD EPYC, Intel Xeon).", "r²SCAN+rVV10 single point of a slab in our DFT code, 2 runs (312 atoms): 309 to 583 s each on 60 vCPUs (AMD EPYC, Intel Xeon).", "r²SCAN+rVV10 single point of a slab in our DFT code, 3 runs (144 to 168 atoms): 119 to 240 s each on 16 vCPUs (AMD EPYC, Intel Xeon)."]}